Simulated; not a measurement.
{"formula": "Sc3PdGa5", "space_group": "P-62m", "property": "Bader charges", "method": {"name": "r²SCAN, with Bader's analysis of the density", "program": "our DFT code", "known_error": "In our tests on over 100 crystals, our DFT code's and VASP's mean charges of an element differed by 0.01 e in the median, and by about 0.3 e at most, in perchlorates, where our DFT code's match a calculation with all the electrons."}, "notes": ["Sites are numbered by element in the order of the structure's list, and are given only where an element's atoms differ by 0.05 e or more.", "A Bader charge is not an oxidation state: in a salt it's usually smaller, and in an alloy it also counts how the atoms share the space.", "Our own script averages the atoms' charges, and gives any maximum of the density on a bond between two like atoms of a non-metal or metalloid to those atoms.", "Electrons between the atoms, as in an electride, count as an atom's unless the density has a maximum there."], "structure": {"cell": {"a": 6.622, "c": 4.113}, "sites": [["Sc", "3f", 0.4237, 0, 0], ["Pd", "1a", 0, 0, 0], ["Ga", "2d", "1/3", "2/3", 0.5], ["Ga", "3g", 0.7544, 0, 0.5]], "relaxed_in": "r²SCAN", "starting_structure": "a guess, made by putting other elements into another crystal's structure, and relaxing or resizing it with learned potentials"}, "values": {"mean_charges_e": {"Sc": 1.52, "Pd": -1.28, "Ga": -0.65}, "charges_of_unlike_sites_e": {"Ga1": -1.26, "Ga2": -0.25}, "mean_basin_volumes_Å3": {"Sc": 11.8, "Pd": 21.7, "Ga": 19.8}}, "ground_state": {"method": "r²SCAN", "program": "our DFT code", "energy_above_hull_meV_per_atom": 0, "magnetic_order": "none"}, "run_times": {"this_property": ["Our DFT code, r²SCAN single point with Bader charges (9 atoms, 768 k-points): 43 s on 4 vCPUs (AMD EPYC)."]}}